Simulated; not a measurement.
{"series": "Reactions of Ir(Me-amd)(CO) in the gas: oxidative addition", "what_changes": "the other molecule", "about": "These values are gathered from the members' own records, and the series may have further members that aren't given here. A pair of members is compared in the methods that have both. The methods disagree on it if two put it in opposite orders, each by more than any stated margin, and it's otherwise too close to tell if one is within that margin. Signs are counted likewise. A percentage is null where the mean size is within the margin. Agreement between methods doesn't show that they're right.", "quantities": [{"quantity": "the reaction's enthalpy at 298 K, in kJ/mol", "methods_and_checks": ["Single points in def2-TZVPD in PySCF, on ωB97X-D3(BJ) structures (or in a few cases ωB97X-V's) that the learned potential OrbMol-v2 proposed, with harmonic thermal terms. Each is one reaction of free molecules in the gas, which was listed by rule, and the pair may react faster in another way. Against measurements on small molecules, ωB97M-V missed three of our five marks. Its reaction enthalpies are off by 7 kJ/mol on average (8%) in 27 cases with no transition metal, which passed, and by 20 (24%) in 14 with one, which missed. Its 16 rates of abstraction are off threefold on average, which passed. Its 12 other rates are off twentyfold, and their changes between like cases by 106%, which missed. The worst are its only two of transition metals: Ti(NMe2)4 with NH3 is ten million times too slow, for no known reason, and Fe(CO)4 with H2, which changes spin, 20,000 times too fast. Its 20 activation energies are off by 7 kJ/mol (42%), which missed. In that order CCSD(T), which lacks that Ti case, is off by 6%, 16%, elevenfold, eightfold and 21%. Four more cases have no calculated rate. Nearly all the rates are of silanes and germanes, and none is of Mo, W, Ru, Rh or Ir, nor of an exchange between centres, a silylation, an addition to an oxo or a transfer of O."], "members": [{"member": "Ir(Me-amd)(CO) + CH3CH2I → Ir(Me-amd)(C2H5)I(CO) (Me-amd is N,N'-dimethylacetamidinate, C4H9N2)", "note": "Its own record has doubts.", "ωB97M-V": -241.8, "PW6B95-D3(BJ)": -236.7, "PBE0-D3(BJ)": -246.9, "r²SCAN-D4": -254.3}, {"member": "Ir(Me-amd)(CO) + CH3OH → IrH(Me-amd)(CH3O)(CO) (Me-amd is N,N'-dimethylacetamidinate, C4H9N2)", "note": "Its own record has doubts.", "ωB97M-V": -126.9, "PW6B95-D3(BJ)": -119.9, "PBE0-D3(BJ)": -130.4, "r²SCAN-D4": -152.3}, {"member": "Ir(Me-amd)(CO) + CH4 → IrH(Me-amd)(CH3)(CO) (Me-amd is N,N'-dimethylacetamidinate, C4H9N2)", "note": "Its own record has doubts.", "ωB97M-V": -95.9, "PW6B95-D3(BJ)": -82.7, "PBE0-D3(BJ)": -98.5, "r²SCAN-D4": -104.3}, {"member": "Ir(Me-amd)(CO) + H2 → IrH2(Me-amd)(CO) (Me-amd is N,N'-dimethylacetamidinate, C4H9N2)", "note": "Its own record has doubts.", "ωB97M-V": -182.0, "PW6B95-D3(BJ)": -167.4, "PBE0-D3(BJ)": -184.1, "r²SCAN-D4": -186.8}, {"member": "Ir(Me-amd)(CO) + H2O → IrH(Me-amd)(OH)(CO) (Me-amd is N,N'-dimethylacetamidinate, C4H9N2)", "note": "Its own record has doubts.", "ωB97M-V": -118.5, "PW6B95-D3(BJ)": -110.8, "PBE0-D3(BJ)": -120.5, "r²SCAN-D4": -140.2}, {"member": "Ir(Me-amd)(CO) + HCl → IrH(Me-amd)Cl(CO) (Me-amd is N,N'-dimethylacetamidinate, C4H9N2)", "note": "Its own record has doubts.", "ωB97M-V": -212.2, "PW6B95-D3(BJ)": -204.6, "PBE0-D3(BJ)": -214.9, "r²SCAN-D4": -222.4}, {"member": "Ir(Me-amd)(CO) + HI → IrH(Me-amd)I(CO) (Me-amd is N,N'-dimethylacetamidinate, C4H9N2)", "note": "Its own record has doubts.", "ωB97M-V": -247.7, "PW6B95-D3(BJ)": -242.4, "PBE0-D3(BJ)": -254.7, "r²SCAN-D4": -257.2}, {"member": "Ir(Me-amd)(CO) + N2H4 → Ir(Me-amd)(NH2)2(CO) (Me-amd is N,N'-dimethylacetamidinate, C4H9N2)", "note": "Its own record has doubts.", "ωB97M-V": -214.6, "PW6B95-D3(BJ)": -206.7, "PBE0-D3(BJ)": -213.2, "r²SCAN-D4": -242.3}, {"member": "Ir(Me-amd)(CO) + NH3 → IrH(Me-amd)(NH2)(CO) (Me-amd is N,N'-dimethylacetamidinate, C4H9N2)", "note": "Its own record has doubts.", "ωB97M-V": -123.9, "PW6B95-D3(BJ)": -115.5, "PBE0-D3(BJ)": -128.4, "r²SCAN-D4": -141.3}, {"member": "Ir(Me-amd)(CO) + Si2H6 → Ir(Me-amd)(SiH3)2(CO) (Me-amd is N,N'-dimethylacetamidinate, C4H9N2)", "ωB97M-V": -288.4, "PW6B95-D3(BJ)": -277.7, "PBE0-D3(BJ)": -286.7, "r²SCAN-D4": -291.4}, {"member": "Ir(Me-amd)(CO) + SiH2Cl2 → Ir(Me-amd)(SiH2Cl)Cl(CO) (Me-amd is N,N'-dimethylacetamidinate, C4H9N2)", "note": "Its own record has doubts.", "ωB97M-V": -206.9, "PW6B95-D3(BJ)": -202.3, "PBE0-D3(BJ)": -214.2, "r²SCAN-D4": -217.2}, {"member": "Ir(Me-amd)(CO) + SiH2Cl2 → IrH(Me-amd)(SiHCl2)(CO) (Me-amd is N,N'-dimethylacetamidinate, C4H9N2)", "note": "Its own record has doubts.", "ωB97M-V": -268.3, "PW6B95-D3(BJ)": -258.4, "PBE0-D3(BJ)": -273.9, "r²SCAN-D4": -277.6}, {"member": "Ir(Me-amd)(CO) + SiH4 → IrH(Me-amd)(SiH3)(CO) (Me-amd is N,N'-dimethylacetamidinate, C4H9N2)", "note": "Its own record has doubts.", "ωB97M-V": -234.7, "PW6B95-D3(BJ)": -225.8, "PBE0-D3(BJ)": -241.4, "r²SCAN-D4": -244.5}], "agreement": {"margin": 4.0, "all methods": {"on_each_member's_sign": {"agree": 13, "disagree": 0}, "on_each_pair's_order": {"agree": 71, "disagree": 0, "too_close_to_tell": 7}}, "PW6B95-D3(BJ) against ωB97M-V": {"on_each_member's_sign": {"agree": 13, "disagree": 0}, "on_each_pair's_order": {"agree": 75, "disagree": 0, "too_close_to_tell": 3}, "mean_difference": 8.53, "mean_absolute_difference_as_percent_of_the_mean_size": 4.3, "mean_absolute_difference_in_changes_between_members_as_percent_of_their_mean_size": 4.7}, "PBE0-D3(BJ) against ωB97M-V": {"on_each_member's_sign": {"agree": 13, "disagree": 0}, "on_each_pair's_order": {"agree": 74, "disagree": 0, "too_close_to_tell": 4}, "mean_difference": -3.54, "mean_absolute_difference_as_percent_of_the_mean_size": 2.0, "mean_absolute_difference_in_changes_between_members_as_percent_of_their_mean_size": 4.6}, "r²SCAN-D4 against ωB97M-V": {"on_each_member's_sign": {"agree": 13, "disagree": 0}, "on_each_pair's_order": {"agree": 73, "disagree": 0, "too_close_to_tell": 5}, "mean_difference": -13.1, "mean_absolute_difference_as_percent_of_the_mean_size": 6.6, "mean_absolute_difference_in_changes_between_members_as_percent_of_their_mean_size": 11.7}}}, {"quantity": "the enthalpy of the fastest path's highest saddle over the free reactants at 298 K, in kJ/mol", "methods_and_checks": ["Single points in def2-TZVPD in PySCF, on ωB97X-D3(BJ) structures (or in a few cases ωB97X-V's) that the learned potential OrbMol-v2 proposed, with harmonic thermal terms. Each is one reaction of free molecules in the gas, which was listed by rule, and the pair may react faster in another way. Against measurements on small molecules, ωB97M-V missed three of our five marks. Its reaction enthalpies are off by 7 kJ/mol on average (8%) in 27 cases with no transition metal, which passed, and by 20 (24%) in 14 with one, which missed. Its 16 rates of abstraction are off threefold on average, which passed. Its 12 other rates are off twentyfold, and their changes between like cases by 106%, which missed. The worst are its only two of transition metals: Ti(NMe2)4 with NH3 is ten million times too slow, for no known reason, and Fe(CO)4 with H2, which changes spin, 20,000 times too fast. Its 20 activation energies are off by 7 kJ/mol (42%), which missed. In that order CCSD(T), which lacks that Ti case, is off by 6%, 16%, elevenfold, eightfold and 21%. Four more cases have no calculated rate. Nearly all the rates are of silanes and germanes, and none is of Mo, W, Ru, Rh or Ir, nor of an exchange between centres, a silylation, an addition to an oxo or a transfer of O."], "members": [{"member": "Ir(Me-amd)(CO) + CH3CH2I → Ir(Me-amd)(C2H5)I(CO) (Me-amd is N,N'-dimethylacetamidinate, C4H9N2)", "note": "Its own record has doubts.", "ωB97M-V": -50.0, "PW6B95-D3(BJ)": -58.3, "PBE0-D3(BJ)": -65.0, "r²SCAN-D4": -72.2}, {"member": "Ir(Me-amd)(CO) + CH3OH → IrH(Me-amd)(CH3O)(CO) (Me-amd is N,N'-dimethylacetamidinate, C4H9N2)", "note": "Its own record has doubts.", "ωB97M-V": -42.7, "PW6B95-D3(BJ)": -40.3, "PBE0-D3(BJ)": -51.3, "r²SCAN-D4": -73.0}, {"member": "Ir(Me-amd)(CO) + CH4 → IrH(Me-amd)(CH3)(CO) (Me-amd is N,N'-dimethylacetamidinate, C4H9N2)", "note": "Its own record has doubts.", "ωB97M-V": -67.2, "PW6B95-D3(BJ)": -59.2, "PBE0-D3(BJ)": -75.1, "r²SCAN-D4": -77.0}, {"member": "Ir(Me-amd)(CO) + H2O → IrH(Me-amd)(OH)(CO) (Me-amd is N,N'-dimethylacetamidinate, C4H9N2)", "note": "Its own record has doubts.", "ωB97M-V": -34.7, "PW6B95-D3(BJ)": -32.9, "PBE0-D3(BJ)": -43.5, "r²SCAN-D4": -62.9}, {"member": "Ir(Me-amd)(CO) + NH3 → IrH(Me-amd)(NH2)(CO) (Me-amd is N,N'-dimethylacetamidinate, C4H9N2)", "note": "Its own record has doubts.", "ωB97M-V": -48.4, "PW6B95-D3(BJ)": -45.4, "PBE0-D3(BJ)": -59.1, "r²SCAN-D4": -69.7}], "agreement": {"margin": 4.0, "all methods": {"on_each_member's_sign": {"agree": 5, "disagree": 0}, "on_each_pair's_order": {"agree": 5, "disagree": 0, "too_close_to_tell": 5}}, "PW6B95-D3(BJ) against ωB97M-V": {"on_each_member's_sign": {"agree": 5, "disagree": 0}, "on_each_pair's_order": {"agree": 8, "disagree": 0, "too_close_to_tell": 2}, "mean_difference": 1.38, "mean_absolute_difference_as_percent_of_the_mean_size": 9.7, "mean_absolute_difference_in_changes_between_members_as_percent_of_their_mean_size": 46.7}, "PBE0-D3(BJ) against ωB97M-V": {"on_each_member's_sign": {"agree": 5, "disagree": 0}, "on_each_pair's_order": {"agree": 9, "disagree": 0, "too_close_to_tell": 1}, "mean_difference": -10.2, "mean_absolute_difference_as_percent_of_the_mean_size": 21.0, "mean_absolute_difference_in_changes_between_members_as_percent_of_their_mean_size": 22.5}, "r²SCAN-D4 against ωB97M-V": {"on_each_member's_sign": {"agree": 5, "disagree": 0}, "on_each_pair's_order": {"agree": 6, "disagree": 0, "too_close_to_tell": 4}, "mean_difference": -22.4, "mean_absolute_difference_as_percent_of_the_mean_size": 46.0, "mean_absolute_difference_in_changes_between_members_as_percent_of_their_mean_size": 66.3}}}]}